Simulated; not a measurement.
{"reaction": "Ir(EtCp)(CO)2 + HI → IrI(CO)2 + EtCpH", "what": "Protolysis in the gas: the I of HI takes the place of EtCp on Ir, and that leaves with its H.", "abbreviations": {"EtCpH": "1-ethylcyclopentadiene, C7H10", "EtCp": "ethylcyclopentadienyl, C7H9"}, "about": "One reaction of two uncharged molecules in the gas. The first is a precursor for atomic layer or chemical vapour deposition, a fragment of one or the product of its earlier exchanges, and the other a co-reactant, etchant, by-product or radical that it may meet. Such reactions run where doses overlap, and are only analogues of those on a surface. The reaction was listed by rule, so the same pair may react faster in another way, and its molecules may never have been made. Each is taken as a monomer, though some, such as BH3 and many of Al's, dimerise. Formulas show which atoms are joined, and no multiple bonds.", "method": {"program": "PySCF 2.15.1, in Gaussian basis sets with density fitting. Elements beyond Kr have scalar-relativistic core potentials, and lighter ones no relativity.", "search": "The learned potential OrbMol-v2 searched each molecule's shapes, conformers and spins. It sought the path from random guesses with the bonds half made, and by drawing the free molecules together, and followed each saddle down on both sides. Isomers of one complex are taken to interconvert freely.", "structures": "The lowest few forms of each molecule and the lowest path's saddles were relaxed in ωB97X-D3(BJ), in def2-TZVP with def2-SVP on C and H. So were that path's intermediates, and the reactants' complex and the deepest one where the potential binds them by over 34 kJ/mol, in one whole spin. That functional also gave the harmonic vibrations (by finite differences), the dipoles, the Mayer bond orders and the Hirshfeld charges, whose free atoms are spherical, spin-restricted Hartree–Fock ones.", "energies": "Single points on those structures in def2-TZVPD, with no counterpoise correction. ωB97M-V is the main method, and each molecule has the spin that is lowest in it. Open shells are unrestricted, and so is a singlet saddle, pair's complex or molecule with a partly filled d shell, where ωB97X-D3(BJ) finds that lower. Those states were tested for stability only in that functional, from which the others start. The d⁰ molecules of Cr, Ru and Os were tested too, unless a doubt says otherwise, but are taken as open shells only where all four functionals prefer that by 8 kJ/mol or more, since exact exchange favours it. Other singlet molecules are restricted and untested. r²SCAN has no exact exchange, and usually puts barriers too low. Spin–orbit coupling is left out, but for the levels of free O, OH and halogen atoms, which are from separate first-order PBE0 runs in our DFT code.", "thermal_terms": "Ideal gases at 1 bar, of rigid rotors with unscaled harmonic vibrations, each in one conformer. The entropy of modes under about 100 cm⁻¹ is damped by Grimme's formula. All the methods share these terms.", "rates": "Transition-state theory from the free reactants over each saddle, with Eckart's tunnelling. That is in series with their meeting, as hard spheres 5 Å across, and with the products' parting, by detailed balance with such a meeting (or for a single product, with its falling apart at kT/h). They're forward rates, in the limit of high pressure, with any complex in a steady state. An error of 10 kJ/mol changes one eightfold at 300 °C. The shared entropies' error can be tenfold too, and isn't in the spread."}, "known_errors": ["Against measurements on small molecules, ωB97M-V missed three of our five marks. Its reaction enthalpies are off by 7 kJ/mol on average (8%) in 27 cases with no transition metal, which passed, and by 20 (24%) in 14 with one, which missed. Its 16 rates of abstraction are off threefold on average, which passed. Its 12 other rates are off twentyfold, and their changes between like cases by 106%, which missed. The worst are its only two of transition metals: Ti(NMe2)4 with NH3 is ten million times too slow, for no known reason, and Fe(CO)4 with H2, which changes spin, 20,000 times too fast. Its 20 activation energies are off by 7 kJ/mol (42%), which missed. In that order CCSD(T), which lacks that Ti case, is off by 6%, 16%, elevenfold, eightfold and 21%. Four more cases have no calculated rate. Nearly all the rates are of silanes and germanes, and none is of Mo, W, Ru, Rh or Ir, nor of an exchange between centres, a silylation, an addition to an oxo or a transfer of O.", "In 47 random cases with a rate, most of them small, a separate search from other random starts gave one over ten times higher in 1 (2%), by 300,000 times, and over ten times lower in 2.", "DFT refines only the potential's lowest saddle for a stage, unless that fails. "], "molecules": {"Ir(EtCp)(CO)2": {"spin": "singlet", "reacting_bonds": ["Ir–C 2.23 Å, order 0.39; summed over that group's 5 donor atoms, 1.79"], "charges_e": ["Ir +0.04"], "dipole_D": 3.84, "symmetry_number": 1}, "HI": {"spin": "singlet", "reacting_bonds": ["H–I 1.61 Å, order 0.99"], "dipole_D": 0.51, "symmetry_number": 1}, "IrI(CO)2": {"spin": "singlet", "reacting_bonds": ["Ir–I 2.52 Å, order 1.04"], "charges_e": ["Ir +0.05"], "dipole_D": 1.13, "symmetry_number": 1}, "EtCpH": {"spin": "singlet", "reacting_bonds": ["H–C 1.11 Å, order 0.92"], "dipole_D": 0.76, "symmetry_number": 1}}, "reaction_enthalpy_at_298_K_kJ_mol": {"ωB97M-V": 87.8, "PW6B95-D3(BJ)": 78.4, "PBE0-D3(BJ)": 75.7, "r²SCAN-D4": 67.0, "range": "20.8 kJ/mol, 27% of their mean size", "signs": "agree"}, "of_which_zero_point_kJ_mol": 9.5, "reaction_entropy_at_298_K_J_mol_K": 48.2, "ωB97M-V_reaction_free_energy_at_1_bar_kJ_mol": {"100 °C": 69.7, "200 °C": 64.8, "300 °C": 60.2, "400 °C": 55.6}, "paths": [{"whole_spin": "singlet", "tries": 224, "path": "The lowest found. A lower one may exist.", "stages": [{"imaginary_mode_cm-1": "976i", "enthalpy_over_the_free_reactants_at_298_K_kJ_mol": {"ωB97M-V": 98.7, "PW6B95-D3(BJ)": 87.7, "PBE0-D3(BJ)": 76.4, "r²SCAN-D4": 71.2, "range": "27.5 kJ/mol, 33% of their mean size", "signs": "agree"}, "of_which_zero_point_kJ_mol": -0.7, "entropy_at_298_K_J_mol_K": -151.9, "parting": ["Ir–C 2.23 Å, order 0.42; summed over that group's 5 donor atoms, 1.71", "H–I 2.11 Å, order 0.44"], "forming": ["Ir–I 3.76 Å, order 0.11", "H–C 1.31 Å, order 0.53"], "charge_on_the_first_reactants_atoms_e": 0.45, "structure_Å": "Ir 0.00 0.00 0.00; C 1.42 3.11 2.08; H 1.27 4.16 2.35; H 1.58 3.07 0.99; H 2.34 2.76 2.58; C 0.20 2.28 2.49; H -0.72 2.68 2.05; H 0.05 2.34 3.59; C 0.28 0.83 2.14; C 1.43 0.09 1.75; H 2.43 0.49 1.64; C 1.04 -1.28 1.53; H 1.71 -2.09 1.23; C -0.36 -1.37 1.72; H -0.95 -2.28 1.64; C -0.88 -0.07 2.19; H -1.61 -0.02 3.02; C 0.26 1.50 -1.11; O 0.44 2.42 -1.76; C -0.57 -0.99 -1.49; O -0.90 -1.62 -2.38; I -3.25 1.78 0.66; H -1.75 0.48 1.38"}], "lowest_complexes_found": [{"what": "the products' complex", "enthalpy_over_the_free_reactants_at_298_K_kJ_mol": {"ωB97M-V": -59.8, "PW6B95-D3(BJ)": -52.6, "PBE0-D3(BJ)": -64.1, "r²SCAN-D4": -53.7, "range": "11.5 kJ/mol, 20% of their mean size", "signs": "agree"}, "entropy_at_298_K_J_mol_K": -163.1, "parting": ["Ir–C 2.15 Å, order 0.48; summed over that group's 5 donor atoms, 2.19", "H–I 2.99 Å, order 0.00"], "forming": ["Ir–I 2.68 Å, order 0.72", "H–C 1.10 Å, order 0.95"], "charge_on_the_first_reactants_atoms_e": 0.23}]}], "rates": {"°C": [100, 200, 300, 400], "log10_rate_constant_cm3_per_molecule_and_s": {"ωB97M-V": [-28.0, -25.1, -23.1, -21.7], "PW6B95-D3(BJ)": [-26.5, -23.9, -22.1, -20.9], "PBE0-D3(BJ)": [-25.1, -22.8, -21.2, -20.1], "r²SCAN-D4": [-24.2, -22.1, -20.6, -19.6], "range": [3.8, 3.0, 2.5, 2.1]}, "ωB97M-V_log10_chance_per_collision": [-18.4, -15.5, -13.6, -12.2], "ωB97M-V_limited_at_300_°C_by": "a saddle", "ωB97M-V_tunnelling_factor_at_the_highest_saddle": [1.7, 1.4, 1.3, 1.2]}, "run_times": ["search over shapes, conformers and spins, with the learned potential OrbMol-v2, 4 runs (2 to 21 atoms): 7 to 194 s each on 4 vCPUs (AMD EPYC, Intel Xeon).", "ωB97X-D3(BJ) relaxations and vibrations, and single points in four functionals, in PySCF (21 atoms): 3,504 s on 8 vCPUs (AMD EPYC).", "ωB97X-D3(BJ) relaxations and vibrations, and single points in four functionals, in PySCF, 2 runs (2 to 17 atoms): 11 to 633 s each on 4 vCPUs (AMD EPYC).", "ωB97X-D3(BJ) relaxations and vibrations, and single points in four functionals, in PySCF (6 atoms): 2,070 s on 16 vCPUs (AMD EPYC).", "search for a reaction's path, with the learned potential OrbMol-v2, 2 runs (23 atoms): 1,187 to 1,855 s each on 16 vCPUs (AMD EPYC).", "ωB97X-D3(BJ) saddle search and vibrations, and single points in four functionals, in PySCF (23 atoms): 1,956 s on 16 vCPUs (Intel Xeon).", "ωB97X-D3(BJ) relaxation of a complex, its vibrations, and single points in four functionals, in PySCF (23 atoms): 2,934 s on 16 vCPUs (AMD EPYC)."]}